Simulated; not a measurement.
{"material": "Pm-3m MgAg(110) on P-43m Cu₃NbSe₄(110)", "family": "metals on semiconductors and insulators", "design": {"substrate": "Cu3NbSe4", "film": "MgAg", "fit": 1}, "method": "One abrupt interface between two stoichiometric slabs in vacuum, at 0 K, with the film strained to the substrate. Indices are on the axes of each space group's standard setting. Each crystal was relaxed beforehand in r²SCAN+rVV10 in VASP. The learned potential PET-MAD ranked its faces and endings, and with D3 chose the arrangement, and but for magnetic metals and some other magnets set the film's thinning and inner displacements and each slab's far face, which DFT holds as they are. r²SCAN+rVV10 in our DFT code (PAW, 480 eV, dipole correction) relaxed up to 6 Å on each side of the interface, and the same atoms of each slab alone, for up to three pairs of endings. The values are those of the pair with the highest work of separation less the cost of its two cuts, which is the potential's less what the bare slabs gain in DFT. Band edges are those of the unstrained bulk crystals in HSE06, plus any spin–orbit shift from r²SCAN in VASP, lined up by the atoms' potentials in each slab's middle, and followed to the interface along any field there.", "check_against_measurements": {"summary": "The barriers were compared with published measurements on 249 pairs, whatever face was measured and with a pair's two barriers related by its measured gap, and were 0.45 eV off for electrons and 0.53 for holes (root mean square), with the largest misses on wide gaps. Their differences between two substrates under one metal beat predicting none, though for electrons only narrowly without the gaps of over 5 eV, but those between two metals on one substrate didn't: they were 0.44 eV off against 0.38, though 70% of those measured at 0.2 eV or more had the right sign. The works were compared with those of 62 pairs, mostly from liquid drops on ceramics or glass and then raised by 28% (the median by which the solid metals' calculated surface energies exceed their liquids' measured surface tensions), and were 0.76 J/m² too high on average, most of all on nitrides, SiC and diamond, and their differences were worse than predicting none (1.04 against 0.54 J/m²). The dipole is unchecked. Where two metals' barriers were calculated to differ by 0.65 eV or more, the measured difference was typically a third of that, so a ranking of metals is the calculation's, and may not hold in real contacts. The 25 electron barriers that were calculated at 0.6 eV or less, with 1.5 eV or more for holes, were 0.5 eV too low on average. About a fifth of the library was added after this comparison: most of its magnets, ordered alloys and semimetals, every crystal of over 24 atoms, and those with Pr, Nd or a noble gas. Eleven electron barriers with those metals, seven of them Cr's, were then 0.77 eV off, or 0.43 without Cr on BN, which was 2.2 eV too low. Three more were stopped unfinished.", "properties": {"electron barrier": {"bar": "missed, with an error in a change of substrate of 0.63 eV, against a bar of 0.40 and 1.31 for predicting no change", "least_change_taken_as_resolved": "0.65 eV"}, "hole barrier": {"bar": "missed, with an error in a change of substrate of 0.80 eV, against a bar of 0.40 and 1.71 for predicting no change", "least_change_taken_as_resolved": "0.8 eV"}}, "failed": {"a barrier's change between two metals on one substrate": "an error of 0.44 eV, against a bar of 0.40 and 0.38 for predicting no change", "work of separation": "an error in a change of 1.04 J/m², against a bar of 0.45 and 0.54 for predicting no change"}}, "known_limit": "Against measurements of liquid metals on crystals with a gap, this method's works of separation did worse than predicting no change. They are those of ideal, clean faces, and can be many times the measured ones, above all on diamond, SiC and nitrides.", "warnings": ["Nothing tests how far the two crystals would react in time, or whether this interface could be grown. Other faces, endings or oxygen contents can give very different values."], "caution": "Some of these results are doubtful; see the notes after them.", "substrate": {"formula": "Cu3NbSe4", "space_group": "P-43m", "lattice_lengths_A": [5.622, 5.622, 5.622], "face": "(110)", "cells_in_the_ending": 1, "outer_planes_before_relaxing": "CuSe, CuNbSe₂ at 2.0 Å (the cut goes through a plane of Cu₂Se₂, and leaves it partly filled, with CuSe)", "on_the_relaxed_bare_face": "each element's outermost atom lies at a depth of 0.0 Å for Se, 0.4 Å for Cu and 2.0 Å for Nb", "hse06_gap_eV": 2.15, "r2scan_rvv10_gap_without_spin_orbit_coupling_eV": 1.51, "spin_orbit_coupling_included": true, "bare_ionisation_energy_eV": 5.36, "bare_electron_affinity_eV": 3.22}, "film": {"formula": "MgAg", "space_group": "Pm-3m", "lattice_lengths_A": [3.286, 3.286, 3.286], "face": "(110)", "cells_in_the_ending": 1, "outer_planes_before_relaxing": "MgAg, MgAg at 2.3 Å", "on_the_relaxed_bare_face": "each element's outermost atom lies at a depth of 0.0 Å for Mg and 0.3 Å for Ag", "note": "The lattice lengths are the unstrained crystal's, and the bare levels the strained film's.", "bare_work_function_eV": 4.16}, "fit": "3 cells of MgAg(110) on 1 of Cu₃NbSe₄(110), with [1-11] along [001], in 44.7 Å² and 78 atoms; the film is strained by −1.2% and −1.2% in the plane and +0.9% along its normal", "values": {"electron_barrier_eV": 0.59, "hole_barrier_eV": 1.56, "work_of_separation_J_per_m2": 0.93, "shortest_distance_across_A": 2.54, "interface_dipole_eV": 0.35}, "standard_errors": {}, "definitions": {"electron_barrier_eV": "The substrate's conduction edge less the Fermi level.", "hole_barrier_eV": "The Fermi level less the substrate's valence edge.", "work_of_separation_J_per_m2": "The energy to part the interface into two relaxed slabs, with the film still strained.", "shortest_distance_across_A": "The shortest distance between an atom of the substrate and one of the film.", "interface_dipole_eV": "How far joining raises the film's levels against the substrate's, from where a common vacuum level puts them."}, "search": ["the learned potential PET-MAD, with D3's dispersion, relaxed 32 placings, and has a work of separation of 1.13 J/m² for this one", "Cu₃NbSe₄ ends, before relaxing and in one cell of its face, in CuSe, CuNbSe₂ at 2.0 Å (the cut goes through a plane of Cu₂Se₂, and leaves it partly filled, with CuSe)", "MgAg ends, before relaxing and in one cell of its face, in MgAg, MgAg at 2.3 Å"], "other_endings": [], "bonding": "shortest distance across 2.54 Å (Ag–Cu, the film's atom first); contacts within 1.17 times their covalent radii and 0.7 Å of both atoms' shortest: Ag–Cu 4.5 per nm² at 2.54–2.58 Å, Mg–Se 4.5 per nm² at 2.72–2.93 Å, Ag–Se 4.5 per nm² at 2.77–2.82 Å, Mg–Cu 4.5 per nm² at 2.77–2.91 Å", "structure": {"cell_A": [[5.622, 0.0, 0.0], [0.0, 7.951, 0.0], [0.0, 0.0, 48.0]], "symbols": "Se Cu Cu Nb Se Se Se Cu Cu Se Cu Nb Se Se Se Cu Cu Se Cu Nb Se Se Se Cu Cu Se Cu Nb Se Se Se Cu Cu Se Cu Nb Se Se Se Cu Cu Se Cu Nb Se Se Cu Se Mg Ag Mg Ag Mg Ag Mg Ag Mg Ag Mg Ag Mg Ag Mg Ag Mg Ag Mg Ag Mg Ag Mg Ag Mg Ag Mg Ag Mg Ag", "substrate_atoms": 48, "positions_from_the_learned_potential_A": [[4.3, 0.24, 6.54], [3.05, 2.12, 7.03], [0.01, 0.03, 8.55], [2.81, 7.94, 8.51], [1.38, 2.06, 8.64], [1.4, 6.0, 8.51], [4.23, 3.98, 10.52], [2.76, 5.95, 10.5], [2.85, 1.96, 10.56], [4.21, 7.91, 10.52], [0.0, 3.98, 12.52], [2.81, 3.98, 12.52], [1.4, 5.98, 12.52], [1.4, 1.98, 12.52], [4.23, 0.0, 14.49], [2.81, 1.99, 14.5], [2.81, 5.96, 14.5], [4.23, 3.98, 14.52], [0.0, 0.0, 16.49], [2.81, 0.0, 16.49], [1.4, 2.0, 16.49], [1.4, 5.95, 16.49], [4.23, 3.98, 18.47], [2.81, 5.96, 18.48], [2.81, 1.99, 18.48], [4.23, 0.0, 18.49], [0.0, 3.98, 20.47], [2.81, 3.98, 20.47], [1.4, 5.98, 20.47], [1.4, 1.98, 20.47], [4.23, 0.0, 22.44], [2.81, 1.99, 22.46], [2.81, 5.96, 22.46], [4.23, 3.98, 22.47], [0.0, 0.0, 24.44], [2.81, 0.0, 24.44], [1.4, 2.0, 24.44], [1.4, 5.95, 24.44], [4.19, 3.91, 26.35], [2.88, 5.92, 26.35], [2.78, 1.95, 26.47], [4.23, 7.93, 26.45], [0.1, 3.82, 28.15], [2.87, 4.01, 28.42], [1.31, 5.92, 28.18], [1.56, 1.94, 28.58], [2.18, 6.29, 30.26], [4.51, 3.69, 30.26], [4.13, 7.53, 41.46], [1.32, 7.53, 41.21], [0.38, 0.91, 38.97], [5.07, 6.21, 39.07], [4.13, 7.53, 36.7], [1.32, 7.53, 36.7], [0.38, 0.89, 34.49], [5.03, 6.22, 34.3], [4.09, 7.53, 31.94], [1.3, 7.67, 32.2], [0.38, 4.88, 41.46], [3.19, 4.88, 41.21], [2.26, 6.21, 38.97], [1.32, 3.56, 39.07], [0.38, 4.88, 36.7], [3.19, 4.88, 36.7], [2.22, 6.22, 34.44], [1.41, 3.49, 34.12], [0.41, 5.01, 31.98], [3.13, 4.96, 32.25], [2.25, 2.23, 41.46], [5.07, 2.23, 41.21], [4.13, 3.56, 38.97], [3.19, 0.91, 39.07], [2.26, 2.23, 36.7], [5.07, 2.23, 36.7], [4.2, 3.57, 34.42], [3.18, 0.97, 34.25], [2.36, 2.21, 31.46], [5.23, 2.06, 32.26]], "relaxed_positions_A": [[4.3, 0.24, 6.54], [3.05, 2.12, 7.03], [0.01, 0.03, 8.55], [2.81, 7.94, 8.51], [1.38, 2.06, 8.64], [1.4, 6.0, 8.51], [4.23, 3.98, 10.52], [2.76, 5.95, 10.5], [2.85, 1.96, 10.56], [4.21, 7.91, 10.52], [0.0, 3.98, 12.52], [2.81, 3.98, 12.52], [1.4, 5.98, 12.52], [1.4, 1.98, 12.52], [4.23, 0.0, 14.49], [2.81, 1.99, 14.5], [2.81, 5.96, 14.5], [4.23, 3.98, 14.52], [0.0, 0.0, 16.49], [2.81, 0.0, 16.49], [1.4, 2.0, 16.49], [1.4, 5.95, 16.49], [4.23, 3.98, 18.47], [2.81, 5.96, 18.48], [2.81, 1.99, 18.48], [4.23, 0.0, 18.49], [0.0, 3.98, 20.47], [2.81, 3.98, 20.47], [1.4, 5.98, 20.47], [1.4, 1.98, 20.47], [4.23, 0.0, 22.44], [2.81, 1.99, 22.46], [2.81, 5.96, 22.46], [4.23, 3.98, 22.47], [0.0, 0.0, 24.44], [2.81, 0.0, 24.44], [1.4, 2.0, 24.44], [1.4, 5.95, 24.44], [4.2, 3.91, 26.32], [2.87, 5.92, 26.36], [2.79, 1.95, 26.45], [4.24, 7.93, 26.44], [0.07, 3.83, 28.17], [2.84, 3.96, 28.39], [1.32, 5.92, 28.2], [1.51, 1.94, 28.49], [2.15, 6.21, 30.32], [4.42, 3.73, 30.26], [4.16, 7.57, 41.61], [1.35, 7.57, 41.36], [0.41, 0.95, 39.12], [5.1, 6.25, 39.22], [4.16, 7.57, 36.85], [1.35, 7.57, 36.85], [0.41, 0.91, 34.59], [5.04, 6.26, 34.38], [4.16, 7.56, 31.93], [1.36, 7.63, 32.27], [0.41, 4.92, 41.61], [3.22, 4.92, 41.36], [2.29, 6.25, 39.12], [1.35, 3.6, 39.22], [0.41, 4.92, 36.85], [3.22, 4.92, 36.85], [2.24, 6.27, 34.59], [1.4, 3.54, 34.3], [0.39, 4.98, 32.07], [3.12, 5.03, 32.4], [2.28, 2.27, 41.61], [5.09, 2.27, 41.36], [4.16, 3.6, 39.12], [3.22, 0.95, 39.22], [2.28, 2.27, 36.85], [5.1, 2.27, 36.85], [4.2, 3.59, 34.53], [3.22, 0.97, 34.33], [2.4, 2.26, 31.79], [5.27, 2.1, 32.33]], "largest_force_eV_per_A": 0.038}, "notes_on_the_results": {"warnings": ["Cu₃NbSe₄'s bare levels, and so the dipole, are those of its partly filled plane, and may be far from a real surface's. So may the line-up, where the crystals hardly bond.", "The crystals have begun to react or mix, and the values include that. These atoms have lost at least half of their shortest bonds to their own crystal, and are bonded to the other: 1 Cu of Cu₃NbSe₄ (from Se to Ag)."]}, "run_times": ["structure search with the learned potential PET-MAD and D3 (78 atoms): 102 s on 16 vCPUs (AMD EPYC).", "r²SCAN+rVV10 potentials and edges of a bulk crystal in our DFT code (8 atoms): 6 s on 16 vCPUs (AMD EPYC).", "HSE06 band edges of a bulk crystal in our DFT code (8 atoms): 23 s on 16 vCPUs (AMD EPYC).", "r²SCAN+rVV10 relaxation of a slab in our DFT code, 3 runs (30 to 78 atoms): 23 to 240 s each on 16 vCPUs (AMD EPYC, Intel Xeon).", "r²SCAN+rVV10 single point of a slab in our DFT code, 3 runs (30 to 78 atoms): 25 to 331 s each on 16 vCPUs (AMD EPYC, Intel Xeon)."]}